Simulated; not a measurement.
{"formula": "ZrVB2", "space_group": "Amm2", "property": "magnetic ground state among collinear orders", "method": {"name": "r²SCAN", "program": "dft", "known_error": "On metals of V to Ni other than oxides and halides in our tests, it told rightly whether a magnet has a net moment or is an antiferromagnet in 82 of 96, made strong magnets' net moments 14% too large on average, and gave moments to 13 of 22 that have no magnetic order. Its competing phases and elements may have used any of our builds. Put on one zero, their energies agreed within 0.13 meV per atom in nine of ten, but about one magnetic run in fifty ended in another state."}, "notes": ["The moments are spins alone, and a site's is that within a sphere whose radius is about 0.4 of its atom's shortest bond.", "Plain r²SCAN's moments in the antiferromagnetic metals that we tested were about right where the measured ones are large, but 1 to 2 μB too high where those are about 2 μB or less. Plain r²SCAN also gives moments, small or large, to many metals that have no magnetic order."], "caution": "Some of these results are doubtful; see the notes after them.", "structure": {"cell": {"a": 3.093, "b": 3.275, "c": 8.99}, "sites": [["Zr", "2a", 0, 0, 0], ["V", "2b", 0.5, 0, 0.2853], ["B", "2a", 0, 0, 0.7136], ["B", "2b", 0.5, 0, 0.6144]], "relaxed_in": "r²SCAN", "starting_structure": "a guess, made by putting other elements into a known structure and scaling its cell"}, "values": {"magnetic_order": "antiferromagnetic", "kind_of_order_is_decided_in_this_method": true, "net_moment_μB_per_formula_unit": 0.0, "site_moments_μB": {"V": [0.66, -0.66]}, "list_of_orders": [{"order": "the ground state's order (spins opposed in all of the V–V pairs at 3.09 Å and all at 3.27 Å)", "energy_meV_per_magnetic_atom": -19.0}, {"order": "spins opposed in all of the V–V pairs at 3.09 Å and none at 3.27 Å (0.4 μB on V)", "energy_meV_per_magnetic_atom": -4.0}, {"order": "no moments", "energy_meV_per_magnetic_atom": 0}]}, "ground_state": {"method": "r²SCAN", "program": "dft", "energy_above_hull_meV_per_atom": 142}, "notes_on_the_results": {"notes": ["By their coarse meshes of k-points, the list's energies can be several meV off.", "Spins are opposed in all of the V–V pairs at 3.09 Å and in all at 3.27 Å. The spins form alternating (111) layers, 2.2 Å apart. Only some starts reach its moments, and DFT often gives such a metal moments that the real one lacks, so this one's may not be real.", "This is the lowest state found from nine collinear starts. The list's distances and energies, per V, are from rougher runs with fewer k-points, on the structure relaxed from parallel spins. With the two compared states relaxed and with the full k-points, this state lies 19.4 meV per V below the state without moments."]}}